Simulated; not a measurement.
{"material": "P6₃/mmc InGaO₃(11-20) on Fm-3m MgO(100)", "family": "junctions of semiconductors and insulators", "design": {"substrate": "MgO", "film": "InGaO3", "fit": 1}, "method": "One abrupt interface between two stoichiometric slabs in vacuum, at 0 K, with the film strained to the substrate. Indices are on the axes of each space group's standard setting. Each crystal was relaxed beforehand in r²SCAN+rVV10 in VASP. The learned potential PET-MAD ranked its faces and endings, and with D3 chose the arrangement, and but for magnetic metals and some other magnets set the film's thinning and inner displacements and each slab's far face, which DFT holds as they are. r²SCAN+rVV10 in our DFT code (PAW, 480 eV, dipole correction) relaxed up to 6 Å on each side of the interface, and the same atoms of each slab alone, for up to three pairs of endings. The values are those of the pair with the highest work of separation less the cost of its two cuts, which is the potential's less what the bare slabs gain in DFT. Band edges are those of the unstrained bulk crystals in HSE06, plus any spin–orbit shift from r²SCAN in VASP, lined up by the atoms' potentials in each slab's middle, and followed to the interface along any field there.", "check_against_measurements": {"summary": "The valence offsets were compared with published measurements on 103 pairs, whatever face was measured, and the conduction offsets on 40, many of them derived from measured gaps. They were 0.91 and 0.93 eV off (root mean square). Half of the valence offsets were within 0.38 eV, but 19 missed by over 1 eV, and the worst by 3.9 eV. Sorted afterwards, those with a face that is said to be made neutral by a partly filled plane, or with a warning of a field, did no better than predicting no change, and those with a gap of over 6 eV were about 1.2 eV off. The work and the dipole are unchecked. About a fifth of the library was added after this comparison: most of its magnets, ordered alloys and semimetals, every crystal of over 24 atoms, and those with Pr, Nd or a noble gas.", "properties": {"valence offset": {"bar": "missed, with a mean error in a change of 0.92 eV, against a bar of 0.35 and 1.76 for predicting no change", "least_change_taken_as_resolved": "0.95 eV"}, "conduction offset": {"bar": "missed, with a mean error in a change of 0.70 eV, against a bar of 0.35 and 1.42 for predicting no change", "least_change_taken_as_resolved": "0.95 eV"}}}, "known_limit": "Our DFT code often warns that a k-mesh, which is shifted off Γ, lacks the crystal's symmetry. For 107 bulk crystals with that warning, the HSE06 gaps were within 0.1 eV of VASP's. Its effect on the slabs is untested.", "warnings": ["Nothing tests how far the two crystals would react in time, or whether this interface could be grown. Other faces, endings or oxygen contents can give very different values."], "substrate": {"formula": "MgO", "space_group": "Fm-3m", "lattice_lengths_A": [4.185, 4.185, 4.185], "face": "(100)", "cells_in_the_ending": 1, "outer_planes_before_relaxing": "MgO, MgO at 2.1 Å", "on_the_relaxed_bare_face": "each element's outermost atom lies at a depth of 0.0 Å for O and 0.0 Å for Mg", "hse06_gap_eV": 6.69, "r2scan_rvv10_gap_without_spin_orbit_coupling_eV": 5.78, "spin_orbit_coupling_included": false, "bare_ionisation_energy_eV": 6.3, "bare_electron_affinity_eV": -0.39}, "film": {"formula": "InGaO3", "space_group": "P6_3/mmc", "lattice_lengths_A": [3.322, 3.322, 12.027], "face": "(11-20)", "cells_in_the_ending": 1, "outer_planes_before_relaxing": "In₂Ga₂O₆, In₂Ga₂O₆ at 1.7 Å", "on_the_relaxed_bare_face": "each element's outermost atom lies at a depth of 0.0 Å for O, 0.2 Å for In and 0.3 Å for Ga", "note": "The lattice lengths are the unstrained crystal's, and the bare levels the strained film's.", "hse06_gap_eV": 3.3, "r2scan_rvv10_gap_without_spin_orbit_coupling_eV": 2.19, "spin_orbit_coupling_included": true, "bare_ionisation_energy_eV": 7.21, "bare_electron_affinity_eV": 3.92}, "fit": "1 cell of InGaO₃(11-20) on 8 of MgO(100), with [1-100] along [011], in 70.0 Å² and 254 atoms; the film is strained by +2.9% and −1.6% in the plane and −0.4% along its normal", "values": {"valence_offset_eV": -0.24, "conduction_offset_eV": -3.63, "work_of_separation_J_per_m2": 1.05, "shortest_distance_across_A": 2.19, "interface_dipole_eV": 0.68, "alignment": "staggered (type II), with the lower conduction edge in InGaO₃ and the higher valence edge in MgO"}, "standard_errors": {}, "definitions": {"valence_offset_eV": "The film's valence edge less the substrate's.", "conduction_offset_eV": "The film's conduction edge less the substrate's.", "work_of_separation_J_per_m2": "The energy to part the interface into two relaxed slabs, with the film still strained.", "shortest_distance_across_A": "The shortest distance between an atom of the substrate and one of the film.", "interface_dipole_eV": "How far joining raises the film's levels against the substrate's, from where a common vacuum level puts them."}, "search": ["the learned potential PET-MAD, with D3's dispersion, relaxed 32 placings, and has a work of separation of 1.25 J/m² for this one", "MgO ends, before relaxing and in one cell of its face, in MgO, MgO at 2.1 Å", "InGaO₃ ends, before relaxing and in one cell of its face, in In₂Ga₂O₆, In₂Ga₂O₆ at 1.7 Å"], "other_endings": [], "bonding": "shortest distance across 2.19 Å (O–Mg, the film's atom first); contacts within 1.17 times their covalent radii and 0.7 Å of both atoms' shortest: O–Mg 5.7 per nm² at 2.19–2.34 Å, In–O 2.9 per nm² at 2.19 Å, Ga–Mg 2.9 per nm² at 2.97 Å", "structure": {"cell_A": [[5.918, 0.0, 0.0], [0.0, 11.836, 0.0], [0.0, 0.0, 50.4]], "symbols": "Mg O Mg O Mg O Mg O Mg O Mg O Mg O Mg O Mg O Mg O Mg O Mg O Mg O Mg O Mg O Mg O Mg O Mg O Mg O Mg O Mg O Mg O Mg O Mg O Mg O Mg O Mg O Mg O Mg O Mg O Mg O Mg O Mg O Mg O Mg O Mg O Mg O Mg O Mg O Mg O Mg O Mg O Mg O Mg O Mg O Mg O Mg O Mg O Mg O Mg O Mg O Mg O Mg O Mg O Mg O Mg O Mg O Mg O Mg O Mg O Mg O Mg O Mg O Mg O Mg O Mg O Mg O Mg O Mg O Mg O Mg O Mg O In In Ga Ga O O O O O O In In Ga Ga O O O O O O In In Ga Ga O O O O O O In In Ga Ga O O O O O O In In Ga Ga O O O O O O In In Ga Ga O O O O O O In In Ga Ga O O O O O O In In Ga Ga O O O O O O In In Ga Ga O O O O O O In In Ga Ga O O O O O O In In Ga Ga O O O O O O", "substrate_atoms": 144, "positions_from_the_learned_potential_A": [[5.92, 11.84, 7.33], [1.48, 1.48, 7.31], [1.48, 1.48, 9.41], [5.92, 11.84, 9.43], [2.96, 2.96, 11.51], [1.48, 1.48, 11.53], [1.48, 1.48, 13.61], [0.0, 2.96, 13.61], [0.0, 0.0, 15.7], [1.48, 1.48, 15.7], [1.48, 1.48, 17.79], [2.96, 0.0, 17.79], [5.92, 0.0, 19.9], [1.48, 1.48, 19.88], [1.49, 1.48, 22.01], [5.9, 11.83, 21.97], [0.01, 0.03, 24.05], [1.44, 1.49, 24.09], [5.92, 2.96, 7.33], [1.48, 4.44, 7.31], [1.48, 4.44, 9.41], [5.92, 2.96, 9.43], [2.96, 5.92, 11.51], [1.48, 4.44, 11.53], [1.48, 4.44, 13.61], [0.0, 5.92, 13.61], [0.0, 2.96, 15.7], [1.48, 4.44, 15.7], [1.48, 4.44, 17.79], [2.96, 2.96, 17.79], [5.91, 2.95, 19.9], [1.48, 4.44, 19.86], [1.47, 4.44, 21.98], [5.89, 2.96, 21.97], [5.9, 2.91, 24.07], [1.46, 4.46, 23.96], [5.92, 5.92, 7.33], [1.48, 7.4, 7.31], [1.48, 7.4, 9.41], [5.92, 5.92, 9.43], [2.96, 8.88, 11.51], [1.48, 7.4, 11.53], [1.48, 7.4, 13.61], [0.0, 8.88, 13.61], [0.0, 5.92, 15.7], [1.48, 7.4, 15.7], [1.48, 7.4, 17.79], [2.96, 5.92, 17.79], [0.0, 5.92, 19.9], [1.49, 7.4, 19.88], [1.47, 7.4, 22.01], [5.91, 5.91, 21.95], [0.07, 5.92, 24.24], [1.53, 7.41, 24.09], [5.92, 8.88, 7.33], [1.48, 10.36, 7.31], [1.48, 10.36, 9.41], [5.92, 8.88, 9.43], [2.96, 11.84, 11.51], [1.48, 10.36, 11.53], [1.48, 10.36, 13.61], [5.92, 11.84, 13.61], [0.0, 8.88, 15.7], [1.48, 10.36, 15.7], [1.48, 10.36, 17.79], [2.96, 8.88, 17.79], [0.01, 8.88, 19.9], [1.48, 10.36, 19.86], [1.5, 10.36, 21.98], [0.01, 8.9, 21.97], [0.11, 8.91, 24.19], [1.51, 10.38, 23.96], [2.96, 11.84, 7.33], [4.44, 1.48, 7.31], [4.44, 1.48, 9.41], [2.96, 11.84, 9.43], [5.92, 2.96, 11.51], [4.44, 1.48, 11.53], [4.44, 1.48, 13.61], [2.96, 2.96, 13.61], [2.96, 0.0, 15.7], [4.44, 1.48, 15.7], [4.44, 1.48, 17.79], [5.92, 0.0, 17.79], [2.96, 0.0, 19.9], [4.43, 1.48, 19.86], [4.4, 1.48, 22.0], [2.97, 11.82, 21.95], [2.89, 0.0, 24.24], [4.4, 1.46, 24.0], [2.96, 2.96, 7.33], [4.44, 4.44, 7.31], [4.44, 4.44, 9.41], [2.96, 2.96, 9.43], [5.92, 5.92, 11.51], [4.44, 4.44, 11.53], [4.44, 4.44, 13.61], [2.96, 5.92, 13.61], [2.96, 2.96, 15.7], [4.44, 4.44, 15.7], [4.44, 4.44, 17.79], [5.92, 2.96, 17.79], [2.96, 2.96, 19.9], [4.44, 4.44, 19.86], [4.44, 4.44, 21.97], [2.96, 2.98, 21.97], [2.85, 2.99, 24.19], [4.43, 4.42, 24.34], [2.96, 5.92, 7.33], [4.44, 7.4, 7.31], [4.44, 7.4, 9.41], [2.96, 5.92, 9.43], [5.92, 8.88, 11.51], [4.44, 7.4, 11.53], [4.44, 7.4, 13.61], [2.96, 8.88, 13.61], [2.96, 5.92, 15.7], [4.44, 7.4, 15.7], [4.44, 7.4, 17.79], [5.92, 5.92, 17.79], [2.96, 5.92, 19.9], [4.45, 7.4, 19.86], [4.48, 7.39, 22.0], [2.98, 5.91, 21.97], [2.95, 5.95, 24.05], [4.49, 7.38, 24.0], [2.96, 8.88, 7.33], [4.44, 10.36, 7.31], [4.44, 10.36, 9.41], [2.96, 8.88, 9.43], [5.92, 11.84, 11.51], [4.44, 10.36, 11.53], [4.44, 10.36, 13.61], [2.96, 11.84, 13.61], [2.96, 8.88, 15.7], [4.44, 10.36, 15.7], [4.44, 10.36, 17.79], [5.92, 8.88, 17.79], [2.97, 8.87, 19.9], [4.44, 10.36, 19.86], [4.44, 10.36, 21.97], [2.99, 8.88, 21.97], [2.98, 8.83, 24.07], [4.46, 10.34, 24.34], [4.46, 4.28, 42.87], [4.42, 10.2, 42.87], [2.82, 1.64, 42.8], [0.15, 7.56, 42.8], [4.64, 2.01, 42.96], [4.24, 7.92, 42.96], [2.49, 3.5, 43.09], [0.16, 5.68, 43.04], [0.47, 9.42, 43.09], [2.8, 11.6, 43.04], [1.49, 4.71, 41.49], [1.48, 10.62, 41.49], [5.54, 1.65, 41.36], [3.34, 7.57, 41.36], [1.55, 1.55, 41.37], [1.42, 7.46, 41.37], [5.6, 3.6, 41.19], [3.44, 5.62, 41.45], [3.28, 9.52, 41.19], [5.44, 11.53, 41.45], [4.46, 4.69, 39.7], [4.42, 10.61, 39.7], [2.5, 1.68, 39.68], [0.47, 7.6, 39.68], [4.45, 1.6, 39.74], [4.43, 7.52, 39.74], [2.52, 3.62, 39.76], [0.5, 5.67, 39.69], [0.45, 9.53, 39.76], [2.46, 11.58, 39.69], [1.48, 4.63, 38.07], [1.48, 10.55, 38.07], [5.41, 1.67, 38.07], [3.47, 7.59, 38.07], [1.45, 1.67, 38.07], [1.52, 7.59, 38.07], [5.43, 3.62, 38.07], [3.45, 5.65, 38.07], [3.45, 9.54, 38.07], [5.44, 11.56, 38.07], [4.44, 4.63, 36.42], [4.44, 10.55, 36.42], [2.45, 1.67, 36.42], [0.51, 7.59, 36.42], [4.41, 1.67, 36.42], [4.47, 7.59, 36.42], [2.48, 3.62, 36.42], [0.49, 5.65, 36.42], [0.49, 9.54, 36.42], [2.48, 11.56, 36.42], [1.48, 4.63, 34.76], [1.48, 10.55, 34.76], [5.41, 1.67, 34.76], [3.47, 7.59, 34.76], [1.45, 1.67, 34.76], [1.52, 7.59, 34.76], [5.43, 3.62, 34.76], [3.45, 5.65, 34.76], [3.45, 9.54, 34.76], [5.44, 11.56, 34.76], [4.44, 4.63, 33.11], [4.44, 10.55, 33.11], [2.45, 1.67, 33.11], [0.51, 7.59, 33.11], [4.41, 1.67, 33.11], [4.47, 7.59, 33.11], [2.48, 3.62, 33.11], [0.49, 5.65, 33.11], [0.49, 9.54, 33.11], [2.48, 11.56, 33.11], [1.48, 4.63, 31.45], [1.48, 10.55, 31.45], [5.41, 1.67, 31.45], [3.47, 7.59, 31.45], [1.45, 1.67, 31.45], [1.52, 7.59, 31.45], [5.43, 3.62, 31.45], [3.45, 5.65, 31.45], [3.45, 9.54, 31.45], [5.44, 11.56, 31.45], [4.46, 4.68, 29.82], [4.42, 10.6, 29.82], [2.5, 1.68, 29.87], [0.47, 7.6, 29.87], [4.46, 1.61, 29.78], [4.42, 7.53, 29.78], [2.52, 3.62, 29.74], [0.49, 5.66, 29.82], [0.44, 9.53, 29.74], [2.47, 11.58, 29.82], [1.5, 4.71, 28.05], [1.46, 10.63, 28.05], [5.54, 1.67, 28.2], [3.35, 7.58, 28.2], [1.52, 1.54, 28.21], [1.45, 7.45, 28.22], [5.61, 3.66, 28.27], [3.45, 5.59, 28.0], [3.28, 9.57, 28.27], [5.43, 11.51, 28.0], [4.46, 4.29, 26.58], [4.43, 10.21, 26.58], [2.77, 1.63, 26.8], [0.2, 7.55, 26.8], [4.6, 2.0, 26.64], [4.29, 7.92, 26.65], [2.44, 3.42, 26.34], [0.25, 5.74, 26.36], [0.52, 9.34, 26.34], [2.72, 11.66, 26.36]], "relaxed_positions_A": [[5.92, 11.84, 7.33], [1.48, 1.48, 7.31], [1.48, 1.48, 9.41], [5.92, 11.84, 9.43], [2.96, 2.96, 11.51], [1.48, 1.48, 11.53], [1.48, 1.48, 13.61], [0.0, 2.96, 13.61], [0.0, 0.0, 15.7], [1.48, 1.48, 15.7], [1.48, 1.48, 17.79], [2.96, 0.0, 17.79], [5.92, 0.0, 19.89], [1.48, 1.48, 19.9], [1.49, 1.48, 22.01], [5.9, 11.83, 22.0], [0.02, 0.03, 24.07], [1.45, 1.49, 24.16], [5.92, 2.96, 7.33], [1.48, 4.44, 7.31], [1.48, 4.44, 9.41], [5.92, 2.96, 9.43], [2.96, 5.92, 11.51], [1.48, 4.44, 11.53], [1.48, 4.44, 13.61], [0.0, 5.92, 13.61], [0.0, 2.96, 15.7], [1.48, 4.44, 15.7], [1.48, 4.44, 17.79], [2.96, 2.96, 17.79], [5.91, 2.95, 19.9], [1.48, 4.44, 19.89], [1.47, 4.45, 21.99], [5.89, 2.96, 22.0], [5.91, 2.91, 24.08], [1.46, 4.45, 23.99], [5.92, 5.92, 7.33], [1.48, 7.4, 7.31], [1.48, 7.4, 9.41], [5.92, 5.92, 9.43], [2.96, 8.88, 11.51], [1.48, 7.4, 11.53], [1.48, 7.4, 13.61], [0.0, 8.88, 13.61], [0.0, 5.92, 15.7], [1.48, 7.4, 15.7], [1.48, 7.4, 17.79], [2.96, 5.92, 17.79], [0.0, 5.92, 19.89], [1.48, 7.4, 19.9], [1.47, 7.39, 22.01], [5.91, 5.9, 21.99], [0.06, 5.91, 24.25], [1.51, 7.41, 24.16], [5.92, 8.88, 7.33], [1.48, 10.36, 7.31], [1.48, 10.36, 9.41], [5.92, 8.88, 9.43], [2.96, 11.84, 11.51], [1.48, 10.36, 11.53], [1.48, 10.36, 13.61], [5.92, 11.84, 13.61], [0.0, 8.88, 15.7], [1.48, 10.36, 15.7], [1.48, 10.36, 17.79], [2.96, 8.88, 17.79], [0.0, 8.88, 19.9], [1.48, 10.36, 19.89], [1.49, 10.36, 21.99], [-0.0, 8.9, 22.01], [0.1, 8.91, 24.17], [1.5, 10.37, 23.99], [2.96, 11.84, 7.33], [4.44, 1.48, 7.31], [4.44, 1.48, 9.41], [2.96, 11.84, 9.43], [5.92, 2.96, 11.51], [4.44, 1.48, 11.53], [4.44, 1.48, 13.61], [2.96, 2.96, 13.61], [2.96, 0.0, 15.7], [4.44, 1.48, 15.7], [4.44, 1.48, 17.79], [5.92, 0.0, 17.79], [2.96, 0.0, 19.89], [4.43, 1.48, 19.89], [4.41, 1.47, 22.02], [2.97, 11.82, 21.99], [2.9, -0.01, 24.25], [4.4, 1.46, 24.04], [2.96, 2.96, 7.33], [4.44, 4.44, 7.31], [4.44, 4.44, 9.41], [2.96, 2.96, 9.43], [5.92, 5.92, 11.51], [4.44, 4.44, 11.53], [4.44, 4.44, 13.61], [2.96, 5.92, 13.61], [2.96, 2.96, 15.7], [4.44, 4.44, 15.7], [4.44, 4.44, 17.79], [5.92, 2.96, 17.79], [2.96, 2.96, 19.9], [4.44, 4.44, 19.88], [4.44, 4.44, 21.95], [2.96, 2.98, 22.01], [2.86, 2.99, 24.17], [4.43, 4.42, 24.42], [2.96, 5.92, 7.33], [4.44, 7.4, 7.31], [4.44, 7.4, 9.41], [2.96, 5.92, 9.43], [5.92, 8.88, 11.51], [4.44, 7.4, 11.53], [4.44, 7.4, 13.61], [2.96, 8.88, 13.61], [2.96, 5.92, 15.7], [4.44, 7.4, 15.7], [4.44, 7.4, 17.79], [5.92, 5.92, 17.79], [2.96, 5.92, 19.89], [4.44, 7.4, 19.89], [4.47, 7.39, 22.02], [2.98, 5.91, 22.0], [2.94, 5.95, 24.07], [4.47, 7.38, 24.04], [2.96, 8.88, 7.33], [4.44, 10.36, 7.31], [4.44, 10.36, 9.41], [2.96, 8.88, 9.43], [5.92, 11.84, 11.51], [4.44, 10.36, 11.53], [4.44, 10.36, 13.61], [2.96, 11.84, 13.61], [2.96, 8.88, 15.7], [4.44, 10.36, 15.7], [4.44, 10.36, 17.79], [5.92, 8.88, 17.79], [2.96, 8.87, 19.9], [4.44, 10.36, 19.88], [4.44, 10.36, 21.95], [2.98, 8.88, 22.0], [2.96, 8.83, 24.08], [4.45, 10.34, 24.42], [4.46, 4.26, 42.91], [4.42, 10.18, 42.91], [2.81, 1.62, 42.83], [0.15, 7.54, 42.83], [4.64, 1.99, 43.0], [4.24, 7.91, 43.0], [2.49, 3.49, 43.12], [0.16, 5.66, 43.08], [0.47, 9.41, 43.12], [2.8, 11.58, 43.08], [1.49, 4.7, 41.52], [1.48, 10.61, 41.52], [5.54, 1.64, 41.39], [3.34, 7.56, 41.39], [1.55, 1.54, 41.4], [1.41, 7.45, 41.4], [5.6, 3.59, 41.22], [3.44, 5.6, 41.49], [3.28, 9.51, 41.22], [5.44, 11.52, 41.48], [4.46, 4.68, 39.73], [4.42, 10.6, 39.73], [2.5, 1.67, 39.72], [0.47, 7.59, 39.72], [4.45, 1.59, 39.77], [4.43, 7.51, 39.77], [2.52, 3.6, 39.79], [0.5, 5.66, 39.73], [0.45, 9.52, 39.79], [2.46, 11.57, 39.73], [1.48, 4.62, 38.11], [1.48, 10.54, 38.11], [5.41, 1.66, 38.1], [3.47, 7.58, 38.11], [1.45, 1.66, 38.1], [1.52, 7.58, 38.11], [5.43, 3.61, 38.11], [3.45, 5.63, 38.1], [3.45, 9.53, 38.11], [5.43, 11.55, 38.1], [4.44, 4.62, 36.45], [4.44, 10.54, 36.45], [2.45, 1.66, 36.45], [0.51, 7.58, 36.45], [4.41, 1.66, 36.45], [4.47, 7.58, 36.45], [2.47, 3.61, 36.45], [0.49, 5.63, 36.45], [0.49, 9.53, 36.45], [2.48, 11.55, 36.45], [1.48, 4.62, 34.8], [1.48, 10.54, 34.8], [5.41, 1.66, 34.8], [3.47, 7.58, 34.8], [1.45, 1.66, 34.8], [1.52, 7.58, 34.8], [5.43, 3.61, 34.8], [3.45, 5.63, 34.8], [3.45, 9.53, 34.8], [5.43, 11.55, 34.8], [4.44, 4.62, 33.14], [4.44, 10.54, 33.14], [2.45, 1.66, 33.14], [0.51, 7.58, 33.14], [4.41, 1.66, 33.14], [4.47, 7.58, 33.14], [2.47, 3.61, 33.14], [0.49, 5.63, 33.14], [0.49, 9.53, 33.14], [2.48, 11.55, 33.14], [1.48, 4.62, 31.49], [1.48, 10.54, 31.49], [5.41, 1.66, 31.49], [3.47, 7.58, 31.49], [1.45, 1.66, 31.49], [1.52, 7.58, 31.49], [5.43, 3.61, 31.49], [3.45, 5.63, 31.49], [3.45, 9.53, 31.49], [5.43, 11.55, 31.49], [4.46, 4.67, 29.84], [4.42, 10.59, 29.84], [2.49, 1.67, 29.89], [0.47, 7.59, 29.89], [4.46, 1.6, 29.83], [4.42, 7.52, 29.83], [2.51, 3.6, 29.79], [0.49, 5.66, 29.87], [0.45, 9.52, 29.79], [2.48, 11.58, 29.87], [1.49, 4.71, 28.06], [1.47, 10.63, 28.06], [5.52, 1.65, 28.23], [3.36, 7.57, 28.23], [1.5, 1.51, 28.25], [1.46, 7.43, 28.25], [5.61, 3.64, 28.32], [3.46, 5.58, 28.05], [3.27, 9.56, 28.32], [5.42, 11.5, 28.05], [4.45, 4.28, 26.61], [4.43, 10.2, 26.61], [2.73, 1.63, 26.8], [0.23, 7.55, 26.8], [4.56, 1.99, 26.71], [4.32, 7.91, 26.71], [2.42, 3.43, 26.43], [0.25, 5.73, 26.42], [0.54, 9.35, 26.43], [2.71, 11.64, 26.42]], "largest_force_eV_per_A": 0.016}, "run_times": ["structure search with the learned potential PET-MAD and D3 (254 atoms): 680 s on 16 vCPUs (AMD EPYC).", "r²SCAN+rVV10 potentials and edges of a bulk crystal in our DFT code, 2 runs (2 to 10 atoms): 6 s each on 16 vCPUs (AMD EPYC, Intel Xeon).", "HSE06 band edges of a bulk crystal in our DFT code, 2 runs (2 to 10 atoms): 4 to 8 s each on 16 vCPUs (AMD EPYC).", "r²SCAN+rVV10 relaxation of a slab in our DFT code, 3 runs (110 to 254 atoms): 97 to 1,254 s each on 16 vCPUs (AMD EPYC).", "r²SCAN+rVV10 single point of a slab in our DFT code, 3 runs (110 to 254 atoms): 45 to 272 s each on 16 vCPUs (AMD EPYC)."]}